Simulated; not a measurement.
{"formula": "Y3TiO5(OH)3", "space_group": "P2_1/m", "property": "effective masses", "method": {"name": "r²SCAN without spin–orbit coupling or phonons, as the bare bands' conductivity masses, averaged over each edge's carriers at 300 K", "program": "The DFT code and BoltzTraP2 26.3.1"}, "notes": ["A carrier's mass is the harmonic mean over directions.", "The distance to the next band is the least at one k-point, among the states within 0.1 eV of the edge.", "Values are capped at 50 mₑ. A heavier mass is only rough, and the interpolation's noise can make it far too light.", "Coordinates of k are in the reciprocal axes of the conventional cell.", "The remaining notes are on the crystal's structure and ground state.", "In a wide-gap oxide of Ti, V, Nb, Ta, Mo or W, the gap in r²SCAN is typically 0 to 15% below the measured edge of absorption, by our tests."], "caution": "Some of these results are doubtful; see the notes after them.", "structure": {"cell": {"a": 5.553, "b": 10.35, "c": 5.901, "beta": 105.2}, "sites": [["Y", "2e", 0.2245, 0.25, 0.1985], ["Y", "4f", 0.3168, 0.0398, 0.6966], ["Ti", "2e", 0.8106, 0.25, 0.5341], ["O", "2e", 0.4326, 0.25, 0.8945], ["O", "2e", 0.9306, 0.25, 0.8444], ["O", "4f", 0.0029, 0.6241, 0.5952], ["O", "4f", 0.2721, 0.0184, 0.0633], ["O", "4f", 0.4607, 0.6294, 0.5411], ["H", "2e", 0.6122, 0.25, 0.9133], ["H", "4f", 0.1582, 0.5477, 0.0869]], "relaxed_in": "r²SCAN", "starting_structure": "a guess, made by putting other elements into another crystal's structure, and relaxing or resizing it with learned potentials"}, "values": {"electron_mass_mₑ": 5.9, "electron_masses_by_direction_mₑ": {"along a": 4.0, "along b": 4.1, "normal to the ab plane": "over 50"}, "electron_density_of_states_mass_mₑ": 7.3, "effective_density_of_conduction_states_at_300_K_per_cm3": 4.9e+20, "conduction_bottom_at": "Γ", "distance_to_the_next_conduction_band_eV": 0.0, "hole_mass_mₑ": 2.6, "hole_masses_by_direction_mₑ": {"along b": 0.93, "at 12° from [101]": 13, "at 16° from [10−1]": 46}, "hole_density_of_states_mass_mₑ": 6.5, "effective_density_of_valence_states_at_300_K_per_cm3": 4.1e+20, "valence_top_at": "zone-boundary point k = (0, 0, 0.5)", "distance_to_the_next_valence_band_eV": 0.03}, "ground_state": {"method": "r²SCAN", "program": "dft", "energy_above_hull_meV_per_atom": 0, "magnetic_order": "none"}, "notes_on_the_results": {"notes": ["Electrons, whose edge lies at Γ: 3.99 mₑ along a, 4.08 along b and 77 normal to the ab plane, with a harmonic mean of 5.89. Their density-of-states mass, with all bands and valleys, is 7.27 mₑ. At the edge's own wavevector, the next band lies 0.15 eV higher. Among the states within 0.1 eV of the edge, that vertical distance falls to zero."], "on_the_method": {"known_error": "We have no test on bands as narrow as its electrons', whose masses depend strongly on the functional, and whose real carriers often hop as small polarons, while in our tests the holes' masses of nine semiconductors were 13% off HSE06's."}}, "run_times": {"this_property": ["r²SCAN single point with band energies, 5 runs (30 atoms, 32 k-points): from 19 s (bands at 58 k-points) to 36 s (bands at 320 k-points) on 16 vCPUs (Intel Xeon), summing to 2.4 min.", "BoltzTraP2, band interpolation and Boltzmann transport (30 atoms, 8 bands, 563 irreducible k-points): 5 s on 4 vCPUs (AMD EPYC).", "Together these used 39 vCPU-minutes."]}}